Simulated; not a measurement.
{"formula": "La2GeO4(CO3)", "space_group": "P-1", "property": "orbital make-up of the electronic states", "method": {"name": "r²SCAN, with Löwdin's projections of the states", "program": "our DFT code", "known_error": "In our tests on 61 crystals, our DFT code and VASP agreed within 0.05 eV on a centre and 1 point on a share nine times in ten, but another choice of orbitals often changes a share by 10 to 60% of itself, and typically moves a centre by 0.1 eV, or by 0.3 for an early metal's d and 0.7 for a metal's p."}, "notes": ["Our DFT code projects the states on free atoms' orbitals, made orthogonal by Löwdin's method, and our own script averages over energy, so counts and shares are approximate.", "A shell's centre is the mean energy of the middle 80% of its filled states, over all its element's atoms, and its marks are the means around their 10% and 90% points. Its count includes its share of the bonds, so a formally empty shell has one too.", "What a shell has below the lowest energy that is counted, as in the 2s bands of N, O and F, is left out, so its count can be short.", "Energies are from the valence-band top, and states are counted down to −12 eV, or −17 for Ge 4s. A shell may have gaps between its marks, so its centre is a mean and needn't be a level. Weight in a distant band can pull a mark far out, and the centre too.", "The shares of the highest filled and the lowest empty state are means over any states that are degenerate with them. Those within 0.3 eV can differ, since a flatter band nearby can outweigh that state.", "The rest of the states lies in shells that aren't named, such as most elements' outer s, or in no orbital, as between the atoms. Most metals' empty p shells aren't projected on, so their neighbours' counts and shares take in part of that weight.", "The d shell of La is wide enough to take in part of the neighbours' states, so its weight in the filled states can be too high.", "The f shell of La is empty in the free atom, so its count is mixed in from other states, and its weight in the filled states depends much on the projection.", "r²SCAN puts the empty f levels of La too low, so their share of the lowest empty states can be too high.", "The remaining notes are on the crystal's structure and ground state.", "The gap in r²SCAN is typically 20 to 30% too narrow, by our tests."], "structure": {"cell": {"a": 6.822, "b": 6.882, "c": 7.107, "alpha": 94.92, "beta": 117.62, "gamma": 90.9}, "sites": [["La", "2i", 0.2105, 0.3665, 0.2922], ["La", "2i", 0.2482, 0.1002, 0.7917], ["Ge", "2i", 0.255, 0.8537, 0.273], ["C", "2i", 0.3225, 0.5961, 0.7697], ["O", "2i", 0.0046, 0.719, 0.0929], ["O", "2i", 0.1589, 0.0323, 0.4018], ["O", "2i", 0.1871, 0.7268, 0.7593], ["O", "2i", 0.2394, 0.4258, 0.665], ["O", "2i", 0.3815, 0.9802, 0.1516], ["O", "2i", 0.4113, 0.6836, 0.4388], ["O", "2i", 0.468, 0.3691, 0.1211]], "relaxed_in": "r²SCAN", "starting_structure": "a guess, made by putting other elements into another crystal's structure, and relaxing or resizing it with learned potentials"}, "values": {"filled_shells": {"La 5d": {"electrons_per_atom": 1.1, "centre_eV": -3.01, "lower_mark_eV": -6.5, "upper_mark_eV": -1.3}, "La 4f": {"electrons_per_atom": 0.2, "centre_eV": -1.95, "lower_mark_eV": -5.1, "upper_mark_eV": -0.8}, "Ge 4s": {"electrons_per_atom": 0.5, "centre_eV": -6.58, "lower_mark_eV": -8.8, "upper_mark_eV": -6.1}, "Ge 4p": {"electrons_per_atom": 1.0, "centre_eV": -3.81, "lower_mark_eV": -4.2, "upper_mark_eV": -2.9}, "C 2p": {"electrons_per_atom": 1.4, "centre_eV": -5.9, "lower_mark_eV": -6.4, "upper_mark_eV": -5.2}, "O 2p": {"electrons_per_atom": 4.8, "centre_eV": -2.45, "lower_mark_eV": -6.2, "upper_mark_eV": -0.7}}, "shares_within_0.3_eV_of_the_valence_band_top_percent": {"O 2p": 95, "La 5d": 2, "La 4f": 1, "the rest": 2}, "shares_within_0.3_eV_of_the_conduction_band_bottom_percent": {"La 4f": 79, "La 5d": 12, "C 2p": 3, "O 2p": 2, "Ge 4s": 1, "the rest": 2}, "shares_of_the_highest_filled_state_percent": {"O 2p": 96, "La 5d": 1, "La 4f": 1, "the rest": 2}, "shares_of_the_lowest_empty_state_percent": {"La 4f": 44, "La 5d": 26, "Ge 4s": 10, "O 2p": 4, "Ge 4p": 2, "the rest": 14}}, "ground_state": {"method": "r²SCAN", "program": "our DFT code", "energy_above_hull_meV_per_atom": 0, "magnetic_order": "none"}, "run_times": {"this_property": ["Our DFT code, r²SCAN single point with density of states (22 atoms, 4×4×4 k-mesh, 648-point k-mesh for the density of states): 63 s on 16 vCPUs (AMD EPYC)."]}}